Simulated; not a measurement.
{"reaction": "ZrCl4 + AlI3 → ZrCl3I + AlClI2", "what": "Exchange of ligands in the gas: Cl on Zr changes places with I on the Al of AlI3.", "about": "One reaction of two uncharged molecules in the gas. The first is a precursor for atomic layer or chemical vapour deposition, a fragment of one or the product of its earlier exchanges, and the other a co-reactant, etchant, by-product or radical that it may meet. Such reactions run where doses overlap, and are only analogues of those on a surface. The reaction was listed by rule, so the same pair may react faster in another way, and its molecules may never have been made. Each is taken as a monomer, though some, such as BH3 and many of Al's, dimerise. Formulas show which atoms are joined, and no multiple bonds.", "method": {"program": "PySCF 2.15.1, in Gaussian basis sets with density fitting. Elements beyond Kr have scalar-relativistic core potentials, and lighter ones no relativity.", "search": "The learned potential OrbMol-v2 searched each molecule's shapes, conformers and spins. It sought the path from random guesses with the bonds half made, and by drawing the free molecules together, and followed each saddle down on both sides. Isomers of one complex are taken to interconvert freely.", "structures": "The lowest few forms of each molecule and the lowest path's saddles were relaxed in ωB97X-D3(BJ), in def2-TZVP with def2-SVP on C and H. So were that path's intermediates, and the reactants' complex and the deepest one where the potential binds them by over 34 kJ/mol, in one whole spin. That functional also gave the harmonic vibrations (by finite differences), the dipoles, the Mayer bond orders and the Hirshfeld charges, whose free atoms are spherical, spin-restricted Hartree–Fock ones.", "energies": "Single points on those structures in def2-TZVPD, with no counterpoise correction. ωB97M-V is the main method, and each molecule has the spin that is lowest in it. Open shells are unrestricted, and so is a singlet saddle, pair's complex or molecule with a partly filled d shell, where ωB97X-D3(BJ) finds that lower. Those states were tested for stability only in that functional, from which the others start. The d⁰ molecules of Cr, Ru and Os were tested too, unless a doubt says otherwise, but are taken as open shells only where all four functionals prefer that by 8 kJ/mol or more, since exact exchange favours it. Other singlet molecules are restricted and untested. r²SCAN has no exact exchange, and usually puts barriers too low. Spin–orbit coupling is left out, but for the levels of free O, OH and halogen atoms, which are from separate first-order PBE0 runs in our DFT code.", "CCSD(T)": "On restricted Hartree–Fock orbitals with a frozen core, in def2-TZVPP, plus MP2's change on going to def2-QZVPP. It isn't extrapolated to a complete basis. Transition metals' outer s and p shells, and the d shells of Ga to Br and In to I, are correlated in these valence bases with no counterpoise correction, which overbinds their saddles and complexes (by up to 26 kJ/mol, or 39%, in a few tests in MP2).", "thermal_terms": "Ideal gases at 1 bar, of rigid rotors with unscaled harmonic vibrations, each in one conformer. The entropy of modes under about 100 cm⁻¹ is damped by Grimme's formula. All the methods share these terms.", "rates": "Transition-state theory from the free reactants over each saddle, with Eckart's tunnelling. That is in series with their meeting, as hard spheres 5 Å across, and with the products' parting, by detailed balance with such a meeting (or for a single product, with its falling apart at kT/h). They're forward rates, in the limit of high pressure, with any complex in a steady state. An error of 10 kJ/mol changes one eightfold at 300 °C. The shared entropies' error can be tenfold too, and isn't in the spread."}, "known_errors": ["Against measurements on small molecules, ωB97M-V missed three of our five marks. Its reaction enthalpies are off by 7 kJ/mol on average (8%) in 27 cases with no transition metal, which passed, and by 20 (24%) in 14 with one, which missed. Its 16 rates of abstraction are off threefold on average, which passed. Its 12 other rates are off twentyfold, and their changes between like cases by 106%, which missed. The worst are its only two of transition metals: Ti(NMe2)4 with NH3 is ten million times too slow, for no known reason, and Fe(CO)4 with H2, which changes spin, 20,000 times too fast. Its 20 activation energies are off by 7 kJ/mol (42%), which missed. In that order CCSD(T), which lacks that Ti case, is off by 6%, 16%, elevenfold, eightfold and 21%. Four more cases have no calculated rate. Nearly all the rates are of silanes and germanes, and none is of Mo, W, Ru, Rh or Ir, nor of an exchange between centres, a silylation, an addition to an oxo or a transfer of O.", "In 47 random cases with a rate, most of them small, a separate search from other random starts gave one over ten times higher in 1 (2%), by 300,000 times, and over ten times lower in 2.", "DFT refines only the potential's lowest saddle for a stage, unless that fails. "], "molecules": {"ZrCl4": {"spin": "singlet", "reacting_bonds": ["Zr–Cl 2.31 Å, order 1.12"], "charges_e": ["Zr +0.63"], "dipole_D": 0.01, "symmetry_number": 12}, "AlI3": {"spin": "singlet", "reacting_bonds": ["Al–I 2.43 Å, order 1.29"], "charges_e": ["Al +0.35"], "dipole_D": 0.01, "symmetry_number": 6}, "ZrCl3I": {"spin": "singlet", "reacting_bonds": ["Zr–I 2.65 Å, order 1.19"], "charges_e": ["Zr +0.56"], "dipole_D": 0.45, "symmetry_number": 3}, "AlClI2": {"spin": "singlet", "reacting_bonds": ["Al–Cl 2.07 Å, order 1.26"], "charges_e": ["Al +0.41"], "dipole_D": 0.55, "symmetry_number": 2}}, "reaction_enthalpy_at_298_K_kJ_mol": {"ωB97M-V": 4.7, "PBE0-D3(BJ)": 5.1, "r²SCAN-D4": 3.1, "CCSD(T)": 1.1, "range": "4.0 kJ/mol, of values near zero", "signs": "too near zero to tell"}, "of_which_zero_point_kJ_mol": 0.2, "reaction_entropy_at_298_K_J_mol_K": 20.0, "ωB97M-V_reaction_free_energy_at_1_bar_kJ_mol": {"100 °C": -2.8, "200 °C": -4.7, "300 °C": -6.7, "400 °C": -8.6}, "paths": [{"whole_spin": "singlet", "tries": 64, "path": "The lowest found. A lower one may exist.", "stages": [{"no_barrier": "On the potential the free reactants can fall together into an intermediate with both the old and the new bonds with no barrier. ωB97X-D3(BJ) single points at 26 places on that approach, from +1 to -120 kJ/mol over those molecules in their lowest spins, show none over 4 kJ/mol, though one between two of them wouldn't show, and that functional and basis tend to bind more than ωB97M-V does."}, {"no_barrier": "On the potential the free products can fall together into an intermediate with both the old and the new bonds with no barrier. ωB97X-D3(BJ) single points at 23 places on that approach, from +1 to -117 kJ/mol over those molecules in their lowest spins, show none over 4 kJ/mol, though one between two of them wouldn't show, and that functional and basis tend to bind more than ωB97M-V does."}], "lowest_complexes_found": [{"what": "the products' complex", "enthalpy_over_the_free_reactants_at_298_K_kJ_mol": {"ωB97M-V": -87.0, "PW6B95-D3(BJ)": -101.5, "PBE0-D3(BJ)": -88.0, "r²SCAN-D4": -75.4, "range": "26.1 kJ/mol, 30% of their mean size", "signs": "agree"}, "entropy_at_298_K_J_mol_K": -170.7, "parting": ["Zr–Cl 2.70 Å, order 0.44", "Al–I 4.97 Å, order 0.00"], "forming": ["Zr–I 2.65 Å, order 1.26", "Al–Cl 2.18 Å, order 0.86"], "other_bonds_between_the_two": ["Zr–I 3.01 Å, order 0.55", "Cl–Al 2.18 Å, order 0.85"], "charge_on_the_first_reactants_atoms_e": -0.1}, {"what": "an intermediate with both the old and the new bonds", "enthalpy_over_the_free_reactants_at_298_K_kJ_mol": {"ωB97M-V": -71.6, "PW6B95-D3(BJ)": -77.7, "PBE0-D3(BJ)": -75.3, "r²SCAN-D4": -63.8, "range": "13.9 kJ/mol, 19% of their mean size", "signs": "agree"}, "entropy_at_298_K_J_mol_K": -158.8, "parting": ["Zr–Cl 2.62 Å, order 0.52", "Al–I 2.60 Å, order 0.67"], "forming": ["Zr–I 2.84 Å, order 0.73", "Al–Cl 2.22 Å, order 0.75"], "charge_on_the_first_reactants_atoms_e": -0.02}]}], "rates": {"no_saddle": "The methods enter only by the reaction's free energy, so their agreement says nothing of the rate's error.", "°C": [100, 200, 300, 400], "log10_rate_constant_cm3_per_molecule_and_s": {"ωB97M-V": [-9.9, -9.8, -9.7, -9.7], "PBE0-D3(BJ)": [-9.9, -9.8, -9.8, -9.7], "r²SCAN-D4": [-9.8, -9.8, -9.7, -9.7], "CCSD(T)": [-9.8, -9.7, -9.7, -9.7], "range": [0.1, 0.1, 0.1, 0.0]}, "ωB97M-V_log10_chance_per_collision": [-0.2, -0.1, -0.1, -0.1], "ωB97M-V_limited_at_300_°C_by": "the reactants' meeting, so this is only a ceiling, and the need to line up can make the real rate far lower"}, "doubts": ["Some of these results are doubtful; see the notes after them."], "notes_on_the_results": {"doubts": ["ZrCl3I didn't converge in PW6B95-D3(BJ)."]}, "run_times": ["search over shapes, conformers and spins, with the learned potential OrbMol-v2, 4 runs (4 to 5 atoms): 13 to 16 s each on 4 vCPUs (AMD EPYC, Intel Xeon).", "ωB97X-D3(BJ) relaxations and vibrations, and single points in four functionals, in PySCF, 4 runs (4 to 5 atoms): 91 to 689 s each on 8 vCPUs (AMD EPYC).", "search for a reaction's path, with the learned potential OrbMol-v2 (9 atoms): 195 s on 16 vCPUs (AMD EPYC).", "ωB97X-D3(BJ) single points along a path, in PySCF, 2 runs (9 atoms): 639 to 900 s each on 16 vCPUs (AMD EPYC).", "ωB97X-D3(BJ) relaxation of a complex, its vibrations, and single points in four functionals, in PySCF, 2 runs (9 atoms): 1,617 to 2,732 s each on 16 vCPUs (AMD EPYC).", "CCSD(T) in a triple-zeta basis, and MP2 in that and a quadruple-zeta one, in PySCF, 4 runs (4 to 5 atoms): 207 to 769 s each on 8 vCPUs (AMD EPYC)."]}